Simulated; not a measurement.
{"formula": "Pt3In8Ga", "space_group": "Pm-3m", "property": "orbital make-up of the electronic states", "method": {"name": "r²SCAN, with Löwdin's projections of the states", "program": "our DFT code", "known_error": "In our tests on 61 crystals, our DFT code and VASP agreed within 0.05 eV on a centre and 1 point on a share nine times in ten, but another choice of orbitals often changes a share by 10 to 60% of itself, and typically moves a centre by 0.1 eV, or by 0.3 for an early metal's d and 0.7 for a metal's p."}, "notes": ["Our DFT code projects the states on free atoms' orbitals, made orthogonal by Löwdin's method, and our own script averages over energy, so counts and shares are approximate.", "A shell's centre is the mean energy of the middle 80% of its filled states, over all its element's atoms, and its marks are the means around their 10% and 90% points. Its count includes its share of the bonds, so a formally empty shell has one too.", "Energies are from the Fermi level, and states are counted down to −12 eV, or −17 for In 5s, In 5p, Ga 4s and Ga 4p. A shell may have gaps between its marks, so its centre is a mean and needn't be a level. Weight in a distant band can pull a mark far out, and the centre too.", "Densities of states are of both spins, and are converged to about 5%, except beside narrow peaks and in dips. Those at the Fermi level are averaged over about 0.1 eV, so beside a steep edge they take in its tail.", "The rest of the states lies in shells that aren't named, such as most elements' outer s, or in no orbital, as between the atoms. Most metals' empty p shells aren't projected on, so their neighbours' counts and shares take in part of that weight.", "These states are calculated without spin–orbit coupling, which would split In 5p and Pt 5d."], "values": {"filled_shells": {"Pt 5d": {"electrons_per_atom": 9.0, "centre_eV": -3.57, "lower_mark_eV": -5.0, "upper_mark_eV": -2.2}, "In 5s": {"electrons_per_atom": 1.1, "centre_eV": -5.8, "lower_mark_eV": -9.0, "upper_mark_eV": -1.5}, "In 5p": {"electrons_per_atom": 1.9, "centre_eV": -3.66, "lower_mark_eV": -8.0, "upper_mark_eV": -0.6}, "Ga 4s": {"electrons_per_atom": 1.1, "centre_eV": -6.48, "lower_mark_eV": -9.7, "upper_mark_eV": -2.5}, "Ga 4p": {"electrons_per_atom": 2.4, "centre_eV": -3.41, "lower_mark_eV": -7.6, "upper_mark_eV": -0.6}}, "states_at_the_fermi_level_per_eV_per_atom": 0.34, "mean_states_per_eV_per_atom_in_ranges_from_the_fermi_level": {"−1.5 to 0 eV": 0.39, "−0.3 to 0 eV": 0.32, "0 to 0.3 eV": 0.33, "0 to 1.5 eV": 0.3}, "shares_at_the_fermi_level_percent": {"In 5p": 57, "In 5s": 16, "Pt 5d": 13, "Ga 4p": 8, "Ga 4s": 1, "the rest": 6}, "states_at_the_fermi_level_per_eV_per_atom_of_its_element": {"Pt 5d": 0.17, "In 5s": 0.083, "In 5p": 0.29, "Ga 4s": 0.032, "Ga 4p": 0.33}}, "structure": {"cell": {"a": 6.447}, "sites": [["Pt", "3c", 0, 0.5, 0.5], ["In", "8g", 0.2545, 0.2545, 0.2545], ["Ga", "1a", 0, 0, 0]], "relaxed_in": "r²SCAN", "starting_structure": "a guess, made by putting other elements into another crystal's structure, and relaxing or resizing it with learned potentials"}, "ground_state": {"method": "r²SCAN", "program": "our DFT code", "energy_above_hull_meV_per_atom": 0, "magnetic_order": "none"}, "notes_on_the_results": {"notes": ["Within 1.5 eV of the Fermi level the density of states, per eV and atom and averaged over about 0.1 eV, is highest (0.48) at −1.40 eV. Within 1.5 eV of the Fermi level it is lowest (0.26) at +0.55 eV."]}, "run_times": {"this_property": ["Our DFT code, r²SCAN single point with density of states (12 atoms, 6×6×6 k-mesh, 10×10×10 k-mesh for the density of states): 38 s on 4 vCPUs (AMD EPYC)."]}}